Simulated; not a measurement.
{"property": "nucleation of a metal on a surface: a small cluster, flat against heaped", "metal": "Rh", "atoms": 6, "substrate": "bare rutile TiO₂(110)", "series": ["Rh clusters on bare rutile TiO₂(110), by the number of atoms", "Clusters of 6 atoms on bare rutile TiO₂(110), by the metal", "Clusters of 6 Rh atoms, by the substrate"], "slab": "The slab was cut from the bulk crystal, with 3 trilayers, of which the lowest is held. Its back has split water, which stands in for the crystal below. Its cell has 126 atoms. Binding on this face swings with the number of layers. The slab's highest filled level lies in its lower half, about 0.3 eV inside the upper half's gap.", "method": "Plane-wave PAW DFT, with a dipole correction, a 2×2 k-mesh and 0.03 eV of Gaussian smearing, from which the energies are extrapolated to none. r²SCAN+rVV10 (cutoff 570 eV) chose the structures. PBEsol (510 eV) and rev-vdW-DF2 (510 eV) relaxed those again wherever they give a value, with no wider search. All are on r²SCAN+rVV10's lattice. HSE06+D3(BJ) (510 eV) gives single points on r²SCAN+rVV10's structures. In the DFT code each final energy had a search for lower electronic states with collinear spins, which doesn't try every magnetic order. There is no spin–orbit, zero-point or thermal term, and no vibrations were calculated. The free atom is in each method's lowest state, which needn't be the real atom's.", "search": "The learned potentials PET-MAD-S v1.6.0 and PET-OMat-S v1.0.0 (with D3) and a third one relaxed 490 random, grown and altered starts, and any that split or came within 4.3 Å of its periodic image was dropped. r²SCAN+rVV10 at 450 eV on a 1×1 k-mesh shifted off Γ began to relax 26 of their low structures, and went on with 8, of which 3 had the full settings. A potential also chose some of the relaxations' steps, but every structure here ends on DFT's own forces (at most 0.06 eV/Å, or 0.08 in the other relaxed methods).", "definitions": "A cluster is heaped if an atom sits on top of others, or stands over 1.2 Å above one and clearly further from the slab, so an upright one counts. Any other is called flat, and can be tilted, puckered or even three-dimensional. Either may be a saddle. One under which a bond of the slab has parted counts apart, as reacted. Reactions, alloying and defects weren't searched for. But for their difference, the energies are of the lower of flat and heaped, and a positive binding is a gain.", "known_errors": "This method missed our own marks against measurements. In r²SCAN+rVV10, dimers' binding on metals had a median error of 47% (0.09 eV; always guessing the measured median gives 34%), too strong in 6 of 14, with the right sign in 10 of 11 changes over 0.1 eV. Lone atoms' binding, nearly all on metals, had a median error of 26% (0.53 eV; always guessing the measured median gives 15%), too strong in 21 of 26, with the right sign in 48 of 62 changes over 0.1 eV. Whether the flat cluster of six is the lower gave the observed wetting in 50 of 59 pairs, and wrongly said 'wets' in 9 and 'does not wet' in 0, while guessing that metals alone are wetted gets 50. No nitride, silica or passivated face was among these. A search of twice the effort from another seed, on 25 random pairs of this sort, ended over 0.1 eV lower for 8 of 129 structures and as much higher for 1 (by at most 1.2 eV, or 11% of that one's binding against free atoms). It found 6 forms that the first hadn't, and missed 3. With a denser mesh (and a metal one layer thicker) or a wider sheet, the binding per atom of 12 clusters of four against free atoms moved by at most 0.09 eV (2%). Heaped less flat moved by at most 0.11 eV (10% of its mean size), but for one case whose new search missed the lowest heap, by 2.0 eV.", "doubts": ["Some of these results are doubtful; see the notes after them."], "energies_eV": {"heaped less flat, for the whole cluster (positive if flat is lower)": {"r²SCAN+rVV10": -1.01, "PBEsol": -1.41, "rev-vdW-DF2": -1.57, "HSE06+D3(BJ)": -0.44}, "binding per atom, against lone adatoms": {"r²SCAN+rVV10": 1.21, "PBEsol": 1.41, "rev-vdW-DF2": 1.34, "HSE06+D3(BJ)": 0.87}, "binding of the last atom, against a lone adatom": {"r²SCAN+rVV10": 1.36, "PBEsol": 1.53, "rev-vdW-DF2": 1.53}, "energy per atom over the bulk metal": {"r²SCAN+rVV10": 1.93, "PBEsol": 2.06, "rev-vdW-DF2": 1.92}, "binding per atom, against free atoms": {"r²SCAN+rVV10": 3.86, "PBEsol": 4.61, "rev-vdW-DF2": 4.19, "HSE06+D3(BJ)": 3.22}, "binding against two clusters, of 4 and 2 atoms": {"r²SCAN+rVV10": 1.89, "PBEsol": 2.12, "rev-vdW-DF2": 2.19, "HSE06+D3(BJ)": 1.33}, "binding against two clusters, of 3 and 3 atoms": {"r²SCAN+rVV10": 2.35, "PBEsol": 3.21, "rev-vdW-DF2": 3.02}}, "agreement_on_the_sign": {"heaped less flat, for the whole cluster (positive if flat is lower)": "all 4 methods agree", "binding per atom, against lone adatoms": "all 4 methods agree"}, "structures_in_r²SCAN+rVV10": {"surface_cell_ang": [[10.97, 0.0], [3.31, 10.46]], "flat": {"shape": "planar", "raised_atoms": 0, "distances_between_neighbours_ang": [2.52, 2.53, 2.54, 2.58, 2.58, 2.58, 2.59, 2.6, 2.64], "each_atom's_nearest_in_the_slab_ang": ["O 2.09", "O 2.16", "O 2.20, O 2.39", "O 2.18, Ti 2.36", "O 2.17, O 2.22", "O 2.03"], "heights_over_the_clean_slab's_highest_atom_but_H_ang": [0.92, 0.83, 0.88, 0.9, 0.99, 0.99], "largest_move_of_a_slab_atom_but_H_ang": 0.52, "bader_charge_e": 1.01, "atoms'_Hirshfeld_moments_muB": [0.1, 1.3, 1.3, 0.4, 1.7, 0.8], "moment_of_the_cell_muB": 6.0, "highest_filled_and_lowest_empty_level_on_the_mesh_from_the_vacuum_eV": [-5.06, -4.42], "binding_within_the_cluster_lifted_off_and_frozen_eV": 14.1, "binding_of_that_frozen_cluster_to_the_slab_eV": 8.06, "distance_to_its_periodic_image_ang": 4.7, "atoms_from_its_middle_ang": ["Rh 1.13 -0.57 0.00", "Rh 1.08 2.01 -0.09", "Rh -1.13 0.58 -0.04", "Rh -1.02 -2.00 -0.02", "Rh -3.33 -0.81 0.07", "Rh 3.27 0.78 0.07"], "nearest_slab_atoms_ang": ["O 4.56 -0.44 -0.92", "O 2.14 -2.15 -0.93", "O 0.84 2.19 -2.23", "O -3.87 1.04 -0.92", "O -0.25 -3.84 -0.90", "O -1.56 0.43 -2.20", "O -4.02 -1.38 -1.96", "Ti -1.96 -1.52 -2.13", "O -1.49 2.78 -0.90", "Ti 0.42 0.24 -2.22", "Ti 2.80 1.94 -2.13", "O 0.86 4.52 -0.89", "O -0.04 -1.62 -2.54", "O 2.34 0.12 -2.53", "O 4.78 1.95 -2.14", "O -2.57 -3.41 -2.11", "Ti -2.78 2.07 -2.08", "Ti -0.40 3.79 -2.07", "Ti -5.12 0.31 -2.21", "Ti 3.44 -1.47 -2.09", "Ti 1.02 -3.20 -2.15"]}, "heaped": {"shape": "three-dimensional", "raised_atoms": 2, "distances_between_neighbours_ang": [2.32, 2.4, 2.4, 2.43, 2.43, 2.43, 2.43, 2.62, 2.62], "each_atom's_nearest_in_the_slab_ang": ["Ti 4.28", "O 2.09", "O 2.09", "O 2.09", "O 2.09", "Ti 4.28"], "heights_over_the_clean_slab's_highest_atom_but_H_ang": [3.13, 1.08, 1.08, 1.08, 1.08, 3.13], "largest_move_of_a_slab_atom_but_H_ang": 0.35, "bader_charge_e": 0.8, "atoms'_Hirshfeld_moments_muB": [1.0, 0.5, 0.5, 0.5, 0.5, 1.0], "moment_of_the_cell_muB": 4.0, "highest_filled_and_lowest_empty_level_on_the_mesh_from_the_vacuum_eV": [-4.03, -3.79], "binding_within_the_cluster_lifted_off_and_frozen_eV": 16.54, "binding_of_that_frozen_cluster_to_the_slab_eV": 6.63, "distance_to_its_periodic_image_ang": 7.5, "atoms_from_its_middle_ang": ["Rh -0.94 -0.69 1.36", "Rh -1.74 0.35 -0.68", "Rh 1.74 -0.35 -0.68", "Rh -0.19 -1.76 -0.68", "Rh 0.19 1.76 -0.68", "Rh 0.94 0.68 1.36"], "nearest_slab_atoms_ang": ["O 0.64 -3.34 -1.77", "O 2.99 -1.62 -1.77", "O -0.64 3.34 -1.77", "O -2.99 1.62 -1.78", "Ti -1.19 -0.87 -2.90", "Ti 1.20 0.88 -2.90", "O -0.74 1.01 -3.22", "O 0.74 -1.01 -3.23", "O -3.18 -0.80 -2.91", "O 1.72 2.79 -2.91", "O -1.72 -2.79 -2.92", "O 3.18 0.80 -2.92", "Ti -1.89 2.58 -3.02", "Ti 1.89 -2.58 -3.02"]}}, "states_in_HSE06+D3(BJ)": {"flat": {"moment_of_the_cell_muB": -2.0, "highest_filled_and_lowest_empty_level_on_the_mesh_from_the_vacuum_eV": [-5.43, -3.98]}, "heaped": {"moment_of_the_cell_muB": 4.0, "highest_filled_and_lowest_empty_level_on_the_mesh_from_the_vacuum_eV": [-4.53, -3.38]}, "clean slab": {"band_edges_from_the_vacuum_on_a_2x2_mesh_through_Gamma_eV": [-8.27, -4.88]}, "D3's_part_of_heaped_less_flat_which_can_jump_with_coordination_eV": 0.65}, "lone_adatom": {"binding_against_the_free_atom_eV": {"r²SCAN+rVV10": 2.65, "PBEsol": 3.2, "rev-vdW-DF2": 2.84, "HSE06+D3(BJ)": 2.35}, "in_r²SCAN+rVV10": {"each_atom's_nearest_in_the_slab_ang": ["O 2.12, O 2.14, Ti 2.29"], "heights_over_the_clean_slab's_highest_atom_but_H_ang": [0.61], "largest_move_of_a_slab_atom_but_H_ang": 0.24, "bader_charge_e": 0.39, "atoms'_Hirshfeld_moments_muB": [0.9], "moment_of_the_cell_muB": 1.0, "highest_filled_and_lowest_empty_level_on_the_mesh_from_the_vacuum_eV": [-5.93, -4.59]}}, "free_atom's_unpaired_electrons": {"r²SCAN+rVV10": 3.0, "PBEsol": 3.0, "rev-vdW-DF2": 3.0, "HSE06+D3(BJ)": 3.0}, "bulk_metal_cohesive_energy_eV": {"r²SCAN+rVV10": 5.79, "PBEsol": 6.67, "rev-vdW-DF2": 6.11}, "clean_slab_in_r²SCAN+rVV10": {"band_edges_from_the_vacuum_on_a_2x2_mesh_through_Gamma_eV": [-7.53, -5.3]}, "other_runs": "Those of the lone adatom, the clean slab and the other references are in this pair's record of two atoms, and each smaller cluster's in its own.", "notes_on_the_results": {"doubts": ["The program questioned the state or energy of the heaped cluster of 5 in r²SCAN+rVV10 (unconfirmed_state), the flat cluster in HSE06+D3(BJ) (unconfirmed_state) and the heaped cluster in PBEsol (saddle_point)."]}, "run_times": ["relaxations with a learned potential, and not DFT, 5 runs (132 atoms): 2 to 40 s each on one shared H100.", "search for a cluster's structures on the learned potential PET-MAD-S v1.6.0 (132 atoms): 1,079 s on 8 vCPUs (AMD EPYC).", "search for a cluster's structures on the learned potential PET-OMat-S v1.0.0 (132 atoms): 860 s on 8 vCPUs (Intel Xeon).", "r²SCAN+rVV10 points of a first look at a cluster, in the DFT code, 15 runs (132 atoms): 186 to 639 s each on 8 vCPUs (AMD EPYC, Intel Xeon).", "r²SCAN+rVV10 points of a first look at a cluster (first steps chosen on PET-MAD-S v1.6.0, corrected to them), in the DFT code, 5 runs (132 atoms): 272 to 1,311 s each on 8 vCPUs (AMD EPYC, Intel Xeon).", "r²SCAN+rVV10 points of a first look at a cluster (first steps chosen on PET-OMat-S v1.0.0, corrected to them), in the DFT code, 6 runs (132 atoms): 378 to 833 s each on 8 vCPUs (Intel Xeon).", "r²SCAN+rVV10 points that relax a cluster (first steps chosen on PET-OMat-S v1.0.0, corrected to them), in the DFT code, 2 runs (132 atoms): 400 to 485 s each on 8 vCPUs (AMD EPYC).", "r²SCAN+rVV10 points that relax a cluster, in the DFT code, 5 runs (132 atoms): 174 to 304 s each on 8 vCPUs (AMD EPYC).", "r²SCAN+rVV10 points that relax a cluster (first steps chosen on PET-MAD-S v1.6.0, corrected to them), in the DFT code (132 atoms): 292 s on 8 vCPUs (AMD EPYC).", "r²SCAN+rVV10 points that relax a cluster, with the search for lower states (first steps chosen on PET-OMat-S v1.0.0, corrected to them), in the DFT code (132 atoms): 1,830 s on 16 vCPUs (Intel Xeon).", "r²SCAN+rVV10 points that relax a cluster, with the search for lower states, in the DFT code, 2 runs (132 atoms): 1,412 to 3,200 s each on 16 vCPUs (AMD EPYC, Intel Xeon).", "PBEsol points that relax a cluster, with the search for lower states (first steps chosen on PET-OMat-S v1.0.0, corrected to them), in the DFT code (132 atoms): 668 s on 16 vCPUs (AMD EPYC).", "rev-vdW-DF2 points that relax a cluster, with the search for lower states (first steps chosen on PET-OMat-S v1.0.0, corrected to them), in the DFT code (132 atoms): 802 s on 16 vCPUs (AMD EPYC).", "HSE06+D3(BJ) single point of a cluster on its slab, with the search for lower states, in the DFT code, 2 runs (132 atoms): 280 to 291 s each on one H200.", "r²SCAN+rVV10 single points of a cluster lifted off its slab, with the search for lower states, in the DFT code, 2 runs (6 atoms): 848 to 1,247 s each on 8 vCPUs (Intel Xeon).", "PBEsol points that relax a cluster, with the search for lower states, in the DFT code (132 atoms): 780 s on 16 vCPUs (AMD EPYC).", "rev-vdW-DF2 points that relax a cluster, with the search for lower states, in the DFT code (132 atoms): 1,692 s on 16 vCPUs (AMD EPYC)."]}